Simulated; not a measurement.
{"reaction": "MoH2Cp2 + Si2H6 → MoH(SiH3)Cp2 + SiH4", "what": "Silylation in the gas: H on Mo changes places with SiH3 on the Si of Si2H6.", "abbreviations": {"Cp": "cyclopentadienyl, C5H5"}, "about": "One reaction of two uncharged molecules in the gas. The first is a precursor for atomic layer or chemical vapour deposition, a fragment of one or the product of its earlier exchanges, and the other a co-reactant, etchant, by-product or radical that it may meet. Such reactions run where doses overlap, and are only analogues of those on a surface. The reaction was listed by rule, so the same pair may react faster in another way, and its molecules may never have been made. Each is taken as a monomer, though some, such as BH3 and many of Al's, dimerise. Formulas show which atoms are joined, and no multiple bonds.", "method": {"program": "PySCF 2.15.1, in Gaussian basis sets with density fitting. Elements beyond Kr have scalar-relativistic core potentials, and lighter ones no relativity.", "search": "The learned potential OrbMol-v2 searched each molecule's shapes, conformers and spins. It sought the path from random guesses with the bonds half made, and by drawing the free molecules together, and followed each saddle down on both sides. Isomers of one complex are taken to interconvert freely.", "structures": "The lowest few forms of each molecule and the lowest path's saddles were relaxed in ωB97X-D3(BJ), in def2-TZVP with def2-SVP on C and H. So were that path's intermediates, and the reactants' complex and the deepest one where the potential binds them by over 34 kJ/mol, in one whole spin. That functional also gave the harmonic vibrations (by finite differences), the dipoles, the Mayer bond orders and the Hirshfeld charges, whose free atoms are spherical, spin-restricted Hartree–Fock ones.", "energies": "Single points on those structures in def2-TZVPD, with no counterpoise correction. ωB97M-V is the main method, and each molecule has the spin that is lowest in it. Open shells are unrestricted, and so is a singlet saddle, pair's complex or molecule with a partly filled d shell, where ωB97X-D3(BJ) finds that lower. Those states were tested for stability only in that functional, from which the others start. The d⁰ molecules of Cr, Ru and Os were tested too, unless a doubt says otherwise, but are taken as open shells only where all four functionals prefer that by 8 kJ/mol or more, since exact exchange favours it. Other singlet molecules are restricted and untested. r²SCAN has no exact exchange, and usually puts barriers too low. Spin–orbit coupling is left out, but for the levels of free O, OH and halogen atoms, which are from separate first-order PBE0 runs in our DFT code.", "thermal_terms": "Ideal gases at 1 bar, of rigid rotors with unscaled harmonic vibrations, each in one conformer. The entropy of modes under about 100 cm⁻¹ is damped by Grimme's formula. All the methods share these terms.", "rates": "Transition-state theory from the free reactants over each saddle, with Eckart's tunnelling. That is in series with their meeting, as hard spheres 5 Å across, and with the products' parting, by detailed balance with such a meeting (or for a single product, with its falling apart at kT/h). They're forward rates, in the limit of high pressure, with any complex in a steady state. An error of 10 kJ/mol changes one eightfold at 300 °C. The shared entropies' error can be tenfold too, and isn't in the spread."}, "known_errors": ["Against measurements on small molecules, ωB97M-V missed three of our five marks. Its reaction enthalpies are off by 7 kJ/mol on average (8%) in 27 cases with no transition metal, which passed, and by 20 (24%) in 14 with one, which missed. Its 16 rates of abstraction are off threefold on average, which passed. Its 12 other rates are off twentyfold, and their changes between like cases by 106%, which missed. The worst are its only two of transition metals: Ti(NMe2)4 with NH3 is ten million times too slow, for no known reason, and Fe(CO)4 with H2, which changes spin, 20,000 times too fast. Its 20 activation energies are off by 7 kJ/mol (42%), which missed. In that order CCSD(T), which lacks that Ti case, is off by 6%, 16%, elevenfold, eightfold and 21%. Four more cases have no calculated rate. Nearly all the rates are of silanes and germanes, and none is of Mo, W, Ru, Rh or Ir, nor of an exchange between centres, a silylation, an addition to an oxo or a transfer of O.", "In 47 random cases with a rate, most of them small, a separate search from other random starts gave one over ten times higher in 1 (2%), by 300,000 times, and over ten times lower in 2.", "DFT refines only the potential's lowest saddle for a stage, unless that fails. "], "molecules": {"MoH2Cp2": {"spin": "singlet", "reacting_bonds": ["Mo–H 1.67 Å, order 0.84"], "charges_e": ["Mo +0.35"], "dipole_D": 1.38, "symmetry_number": 2}, "Si2H6": {"spin": "singlet", "reacting_bonds": ["Si–Si 2.33 Å, order 0.95"], "charges_e": ["Si +0.20"], "dipole_D": 0.0, "symmetry_number": 6}, "MoH(SiH3)Cp2": {"spin": "singlet", "reacting_bonds": ["Mo–Si 2.49 Å, order 0.89"], "charges_e": ["Mo +0.32"], "dipole_D": 3.59, "symmetry_number": 1}, "SiH4": {"spin": "singlet", "reacting_bonds": ["Si–H 1.48 Å, order 0.96"], "charges_e": ["Si +0.29"], "dipole_D": 0.0, "symmetry_number": 12}}, "reaction_enthalpy_at_298_K_kJ_mol": {"ωB97M-V": -44.9, "PW6B95-D3(BJ)": -44.3, "PBE0-D3(BJ)": -36.2, "r²SCAN-D4": -29.4, "range": "15.5 kJ/mol, 40% of their mean size", "signs": "agree"}, "of_which_zero_point_kJ_mol": 1.6, "reaction_entropy_at_298_K_J_mol_K": -21.5, "ωB97M-V_reaction_free_energy_at_1_bar_kJ_mol": {"100 °C": -36.6, "200 °C": -34.1, "300 °C": -31.5, "400 °C": -28.8}, "paths": [{"whole_spin": "singlet", "tries": 232, "path": "The lowest found. A lower one may exist.", "stages": [{"saddle_between": "the reactants' complex and the products' complex, by descents in DFT", "imaginary_mode_cm-1": "369i", "enthalpy_over_the_free_reactants_at_298_K_kJ_mol": {"ωB97M-V": 185.9, "PW6B95-D3(BJ)": 161.6, "PBE0-D3(BJ)": 155.6, "r²SCAN-D4": 160.0, "range": "30.3 kJ/mol, 18% of their mean size", "signs": "agree"}, "of_which_zero_point_kJ_mol": -0.1, "entropy_at_298_K_J_mol_K": -157.0, "parting": ["Mo–H 1.74 Å, order 0.44", "Si–Si 2.70 Å, order 0.55"], "forming": ["Mo–Si 2.76 Å, order 0.58", "Si–H 2.23 Å, order 0.18"], "other_bonds_between_the_two": ["H–Si 1.71 Å, order 0.24"], "charge_on_the_first_reactants_atoms_e": 0.46, "structure_Å": "Mo 0.00 0.00 0.00; C -1.07 -1.98 0.51; H -2.04 -2.08 1.00; C 0.20 -1.93 1.18; H 0.35 -1.95 2.25; C 1.20 -1.90 0.16; H 2.28 -1.88 0.33; C 0.55 -1.92 -1.11; H 1.05 -1.90 -2.09; C -0.84 -1.98 -0.89; H -1.62 -2.00 -1.66; C 1.98 1.06 0.12; H 2.91 0.52 0.28; C 1.13 1.59 1.13; H 1.29 1.56 2.21; C 0.05 2.24 0.47; H -0.78 2.75 0.97; C 0.23 2.12 -0.94; H -0.43 2.52 -1.70; C 1.42 1.38 -1.16; H 1.82 1.10 -2.13; H -1.16 0.32 -1.14; H -0.86 0.30 1.49; Si -2.50 0.50 1.07; H -3.26 -0.40 1.99; H -3.14 0.00 -0.22; H -2.87 1.94 1.00; Si -1.47 0.95 3.53; H -0.36 1.85 4.01; H -1.07 -0.40 4.08; H -2.66 1.35 4.36"}]}], "rates": {"°C": [100, 200, 300, 400], "log10_rate_constant_cm3_per_molecule_and_s": {"ωB97M-V": [-40.7, -35.1, -31.4, -28.8], "PW6B95-D3(BJ)": [-37.3, -32.4, -29.2, -27.0], "PBE0-D3(BJ)": [-36.4, -31.8, -28.7, -26.5], "r²SCAN-D4": [-37.1, -32.2, -29.1, -26.8], "range": [4.3, 3.3, 2.7, 2.3]}, "ωB97M-V_log10_chance_per_collision": [-31.2, -25.7, -22.0, -19.5], "ωB97M-V_limited_at_300_°C_by": "a saddle", "ωB97M-V_tunnelling_factor_at_the_highest_saddle": [1.1, 1.1, 1.0, 1.0]}, "doubts": ["Some of these results are doubtful; see the notes after them."], "notes_on_the_results": {"doubts": ["DFT didn't confirm the potential's lowest saddle for a stage of the singlet path, so the one given is from its next, which was up to 39 kJ/mol higher."]}, "run_times": ["search over shapes, conformers and spins, with the learned potential OrbMol-v2, 3 runs (5 to 23 atoms): 13 to 127 s each on 4 vCPUs (Intel Xeon).", "ωB97X-D3(BJ) relaxations and vibrations, and single points in four functionals, in PySCF, 2 runs (23 to 26 atoms): 2,501 to 2,820 s each on 8 vCPUs (AMD EPYC).", "ωB97X-D3(BJ) relaxations and vibrations, and single points in four functionals, in PySCF, 2 runs (5 to 8 atoms): 24 to 60 s each on 4 vCPUs (AMD EPYC).", "search over shapes, conformers and spins, with the learned potential OrbMol-v2 (26 atoms): 207 s on 16 vCPUs (AMD EPYC).", "search for a reaction's path, with the learned potential OrbMol-v2, 2 runs (31 atoms): 1,426 to 1,965 s each on 16 vCPUs (AMD EPYC, Intel Xeon).", "ωB97X-D3(BJ) saddle search and vibrations, and single points in four functionals, in PySCF (31 atoms): 22,871 s on 16 vCPUs (AMD EPYC)."]}